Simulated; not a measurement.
{"material": "R-3m Y₂C(10-14) on Pmc2₁ AlInN₂(110) [wurtzite (10-10)]", "family": "metals on semiconductors and insulators", "design": {"substrate": "AlInN2", "film": "Y2C", "fit": 1}, "method": "One abrupt interface between two stoichiometric slabs in vacuum, at 0 K, with the film strained to the substrate. Indices are on the axes of each space group's standard setting. Each crystal was relaxed beforehand in r²SCAN+rVV10 in VASP. The learned potential PET-MAD ranked its faces and endings, and with D3 chose the arrangement, and but for magnetic metals and some other magnets set the film's thinning and inner displacements and each slab's far face, which DFT holds as they are. r²SCAN+rVV10 in our DFT code (PAW, 480 eV, dipole correction) relaxed up to 6 Å on each side of the interface, and the same atoms of each slab alone, for up to three pairs of endings. The values are those of the pair with the highest work of separation less the cost of its two cuts, which is the potential's less what the bare slabs gain in DFT. Band edges are those of the unstrained bulk crystals in HSE06, plus any spin–orbit shift from r²SCAN in VASP, lined up by the atoms' potentials in each slab's middle, and followed to the interface along any field there.", "check_against_measurements": {"summary": "The barriers were compared with published measurements on 249 pairs, whatever face was measured and with a pair's two barriers related by its measured gap, and were 0.45 eV off for electrons and 0.53 for holes (root mean square), with the largest misses on wide gaps. Their differences between two substrates under one metal beat predicting none, though for electrons only narrowly without the gaps of over 5 eV, but those between two metals on one substrate didn't: they were 0.44 eV off against 0.38, though 70% of those measured at 0.2 eV or more had the right sign. The works were compared with those of 62 pairs, mostly from liquid drops on ceramics or glass and then raised by 28% (the median by which the solid metals' calculated surface energies exceed their liquids' measured surface tensions), and were 0.76 J/m² too high on average, most of all on nitrides, SiC and diamond, and their differences were worse than predicting none (1.04 against 0.54 J/m²). The dipole is unchecked. Where two metals' barriers were calculated to differ by 0.65 eV or more, the measured difference was typically a third of that, so a ranking of metals is the calculation's, and may not hold in real contacts. The 25 electron barriers that were calculated at 0.6 eV or less, with 1.5 eV or more for holes, were 0.5 eV too low on average. About a fifth of the library was added after this comparison: most of its magnets, ordered alloys and semimetals, every crystal of over 24 atoms, and those with Pr, Nd or a noble gas. Eleven electron barriers with those metals, seven of them Cr's, were then 0.77 eV off, or 0.43 without Cr on BN, which was 2.2 eV too low. Three more were stopped unfinished.", "properties": {"electron barrier": {"bar": "missed, with an error in a change of substrate of 0.63 eV, against a bar of 0.40 and 1.31 for predicting no change", "least_change_taken_as_resolved": "0.65 eV"}, "hole barrier": {"bar": "missed, with an error in a change of substrate of 0.80 eV, against a bar of 0.40 and 1.71 for predicting no change", "least_change_taken_as_resolved": "0.8 eV"}}, "failed": {"a barrier's change between two metals on one substrate": "an error of 0.44 eV, against a bar of 0.40 and 0.38 for predicting no change", "work of separation": "an error in a change of 1.04 J/m², against a bar of 0.45 and 0.54 for predicting no change"}}, "known_limit": "Against measurements of liquid metals on crystals with a gap, this method's works of separation did worse than predicting no change. They are those of ideal, clean faces, and can be many times the measured ones, above all on diamond, SiC and nitrides.", "warnings": ["AlInN₂ is a small ordered cell, which stands for a crystal whose mixed atoms are usually disordered. Its gap and band edges may differ from a random one's by a few tenths of an eV.", "Nothing tests how far the two crystals would react in time, or whether this interface could be grown. Other faces, endings or oxygen contents can give very different values."], "caution": "Some of these results are doubtful; see the notes after them.", "substrate": {"formula": "AlInN2", "space_group": "Pmc2_1", "lattice_lengths_A": [3.288, 5.762, 5.368], "face": "(110)", "cells_in_the_ending": 1, "outer_planes_before_relaxing": "AlInN₂, AlInN₂ at 1.0 Å, AlInN₂ at 2.9 Å", "on_the_relaxed_bare_face": "each element's outermost atom lies at a depth of 0.0 Å for N, 0.0 Å for In and 0.3 Å for Al", "hse06_gap_eV": 2.51, "r2scan_rvv10_gap_without_spin_orbit_coupling_eV": 1.75, "spin_orbit_coupling_included": true, "bare_ionisation_energy_eV": 6.1, "bare_electron_affinity_eV": 3.59}, "film": {"formula": "Y2C", "space_group": "R-3m", "lattice_lengths_A": [3.61, 3.61, 18.305], "face": "(10-14)", "cells_in_the_ending": 1, "outer_planes_before_relaxing": "Y₂C, Y₂C at 2.7 Å", "on_the_relaxed_bare_face": "each element's outermost atom lies at a depth of 0.0 Å for Y and 0.2 Å for C", "note": "The lattice lengths are the unstrained crystal's, and the bare levels the strained film's.", "bare_work_function_eV": 2.81}, "fit": "4 cells of Y₂C(10-14) on 3 of AlInN₂(110), with [3-2-1-1] along [1-11], in 106.8 Å² and 228 atoms; the film is strained by +4.0% and −3.8% in the plane and +0.1% along its normal", "values": {"electron_barrier_eV": -0.01, "hole_barrier_eV": 2.52, "work_of_separation_J_per_m2": 2.1, "shortest_distance_across_A": 2.11, "interface_dipole_eV": -0.77}, "standard_errors": {"electron_barrier_eV": 0.2, "hole_barrier_eV": 0.2, "interface_dipole_eV": 0.2}, "definitions": {"electron_barrier_eV": "The substrate's conduction edge less the Fermi level.", "hole_barrier_eV": "The Fermi level less the substrate's valence edge.", "work_of_separation_J_per_m2": "The energy to part the interface into two relaxed slabs, with the film still strained.", "shortest_distance_across_A": "The shortest distance between an atom of the substrate and one of the film.", "interface_dipole_eV": "How far joining raises the film's levels against the substrate's, from where a common vacuum level puts them.", "standard_errors": "Rough allowances for tied endings, a field in a slab, charge in r²SCAN's bands or a semimetal's gap on the k-mesh. They aren't statistical, and leave out the method's own error."}, "search": ["the learned potential PET-MAD, with D3's dispersion, relaxed 32 placings, and has a work of separation of 2.30 J/m² for this one", "AlInN₂ ends, before relaxing and in one cell of its face, in AlInN₂, AlInN₂ at 1.0 Å, AlInN₂ at 2.9 Å", "Y₂C ends, before relaxing and in one cell of its face, in Y₂C, Y₂C at 2.7 Å", "AlInN₂'s indices are on its ordered cell's axes, and its (110) is the (10-10) face of its parent wurtzite"], "other_endings": [], "bonding": "shortest distance across 2.11 Å (C–Al, the film's atom first); contacts within 1.17 times their covalent radii and 0.7 Å of both atoms' shortest: C–Al 0.9 per nm² at 2.11 Å, C–In 1.9 per nm² at 2.31–2.37 Å, Y–N 9.4 per nm² at 2.36–2.97 Å, Y–Al 3.7 per nm² at 2.81–3.13 Å, Y–In 4.7 per nm² at 2.93–3.13 Å", "structure": {"cell_A": [[5.368, 6.634, 0.0], [-10.736, 6.634, 0.0], [0.0, 0.0, 44.8]], "symbols": "N In Al N N Al In N N In Al N N Al In N N In Al N N Al In N N In Al N N Al In N N In Al N N Al In N N In Al N N Al In N N In Al N N Al In N N In Al N N Al In N N In Al N N Al In N N In Al N N Al In N N In Al N N Al In N N In Al N N Al In N N In Al N N Al In N N In Al N N Al In N N In Al N N Al In N N In Al N N Al In N N In Al N N Al In N N In Al N N Al In N N In Al N N Al In N N In Al N N Al In N N In Al N N Al In N Y C Y Y C Y Y C Y Y C Y Y C Y Y C Y Y C Y Y C Y Y C Y Y C Y Y C Y Y C Y Y C Y Y C Y Y C Y Y C Y Y C Y Y C Y Y C Y Y C Y", "substrate_atoms": 168, "positions_from_the_learned_potential_A": [[-5.91, 4.43, 7.07], [-2.58, 11.0, 7.1], [-2.57, 7.62, 7.37], [-0.84, 7.46, 7.06], [-8.89, 6.12, 7.8], [-5.41, 12.66, 7.87], [-5.41, 9.2, 7.86], [-3.25, 9.2, 8.03], [-5.87, 6.08, 9.79], [-8.05, 5.98, 9.86], [-2.67, 9.25, 9.91], [-0.8, 9.11, 9.92], [-3.48, 7.75, 10.69], [-5.37, 7.64, 10.77], [-5.39, 10.87, 10.79], [-3.21, 10.8, 10.86], [-0.5, 7.7, 12.63], [-2.68, 7.63, 12.67], [-2.67, 10.87, 12.71], [-6.16, 4.1, 12.79], [-3.48, 9.4, 13.55], [-5.36, 9.26, 13.63], [-5.36, 12.5, 13.67], [-8.55, 5.8, 13.71], [-0.5, 9.33, 15.49], [-2.68, 9.26, 15.52], [-8.04, 5.87, 15.57], [-6.16, 5.73, 15.64], [-3.48, 11.03, 16.41], [-5.36, 10.89, 16.48], [-5.36, 7.5, 16.53], [-3.18, 7.43, 16.57], [-5.87, 4.32, 18.34], [-2.68, 10.89, 18.38], [-2.67, 7.5, 18.42], [-0.8, 7.36, 18.5], [-8.85, 6.02, 19.27], [-5.36, 12.52, 19.34], [-5.36, 9.13, 19.39], [-3.18, 9.06, 19.42], [-5.92, 5.98, 21.17], [-8.11, 5.88, 21.25], [-2.7, 9.15, 21.24], [-0.8, 9.01, 21.36], [-3.52, 7.67, 22.07], [-5.39, 7.49, 22.19], [-5.4, 10.73, 22.33], [-3.21, 10.67, 22.33], [-0.42, 7.55, 23.89], [-2.57, 7.62, 23.91], [-2.72, 10.72, 24.17], [-6.19, 4.02, 24.18], [-3.42, 9.2, 25.15], [-5.32, 8.9, 25.09], [-5.68, 12.4, 25.22], [-8.71, 5.54, 25.25], [-5.91, 11.07, 7.07], [2.78, 4.37, 7.1], [-7.94, 7.62, 7.37], [-6.21, 7.46, 7.06], [1.85, 6.12, 7.8], [-0.04, 6.02, 7.87], [-0.04, 2.57, 7.86], [-8.62, 9.2, 8.03], [4.87, 6.08, 9.79], [2.69, 5.98, 9.86], [-8.04, 9.25, 9.91], [-6.17, 9.11, 9.92], [-8.85, 7.75, 10.69], [-0.0, 1.01, 10.77], [-0.02, 4.24, 10.79], [2.16, 4.17, 10.86], [-5.87, 7.7, 12.63], [-8.05, 7.63, 12.67], [2.7, 4.24, 12.71], [-6.16, 10.74, 12.79], [1.89, 2.76, 13.55], [0.01, 2.63, 13.63], [0.0, 5.87, 13.67], [2.19, 5.8, 13.71], [-5.87, 9.33, 15.49], [-8.05, 9.26, 15.52], [2.7, 5.87, 15.57], [4.57, 5.73, 15.64], [1.89, 4.39, 16.41], [0.01, 4.26, 16.48], [0.0, 0.86, 16.53], [-8.55, 7.43, 16.57], [-5.87, 10.96, 18.34], [2.69, 4.26, 18.38], [-8.04, 7.5, 18.42], [-6.16, 7.36, 18.5], [1.89, 6.02, 19.27], [0.01, 5.89, 19.34], [0.0, 2.49, 19.39], [-8.55, 9.06, 19.42], [-5.86, 12.56, 21.24], [2.71, 5.87, 21.23], [-8.05, 9.1, 21.3], [-6.17, 9.0, 21.39], [-8.83, 7.64, 22.25], [0.03, 0.86, 22.18], [0.02, 4.18, 22.23], [2.18, 4.03, 22.33], [-5.88, 7.4, 24.07], [-8.08, 7.4, 24.27], [2.64, 4.1, 24.18], [-6.21, 10.47, 24.41], [1.89, 2.63, 25.24], [0.13, 2.51, 24.72], [-0.03, 5.95, 25.37], [2.23, 5.7, 25.12], [-0.54, 4.43, 7.07], [-2.58, 4.37, 7.1], [2.8, 7.62, 7.37], [-0.84, 0.83, 7.06], [-3.52, 6.12, 7.8], [-5.41, 6.02, 7.87], [-0.04, 9.2, 7.86], [-3.25, 2.56, 8.03], [-0.5, 6.08, 9.79], [-2.68, 5.98, 9.86], [-2.67, 2.61, 9.91], [-0.8, 2.47, 9.92], [1.89, 7.75, 10.69], [-0.0, 7.64, 10.77], [-5.39, 4.24, 10.79], [-3.21, 4.17, 10.86], [-0.5, 1.07, 12.63], [2.69, 7.63, 12.67], [-2.67, 4.24, 12.71], [-0.8, 4.1, 12.79], [-3.48, 2.76, 13.55], [0.01, 9.26, 13.63], [-5.36, 5.87, 13.67], [-3.18, 5.8, 13.71], [-0.5, 2.69, 15.49], [-2.68, 2.63, 15.52], [-2.67, 5.87, 15.57], [-0.8, 5.73, 15.64], [-3.48, 4.39, 16.41], [-5.36, 4.26, 16.48], [0.0, 7.5, 16.53], [2.19, 7.43, 16.57], [-0.5, 4.32, 18.34], [-2.68, 4.26, 18.38], [2.7, 7.5, 18.42], [-0.8, 0.73, 18.5], [-3.48, 6.02, 19.27], [-5.36, 5.89, 19.34], [0.0, 9.13, 19.39], [-3.18, 2.43, 19.42], [-0.5, 5.95, 21.18], [-2.67, 5.92, 21.18], [-2.64, 2.49, 21.23], [-0.76, 2.38, 21.4], [1.94, 7.67, 22.13], [0.07, 7.5, 22.07], [-5.4, 4.19, 22.12], [-3.19, 4.07, 22.17], [-0.53, 0.93, 24.03], [2.66, 7.61, 24.14], [-2.64, 4.21, 23.94], [-0.8, 4.03, 24.32], [-3.53, 2.87, 25.03], [0.15, 9.16, 24.46], [-5.09, 5.6, 25.13], [-2.94, 5.78, 24.95], [-7.13, 10.29, 37.74], [-2.33, 2.59, 37.49], [-0.08, 1.57, 37.51], [4.49, 5.96, 35.09], [0.03, 1.65, 35.08], [0.93, 3.98, 34.98], [0.06, 1.68, 32.59], [0.96, 4.04, 32.49], [-7.55, 9.71, 32.39], [-8.43, 7.46, 30.11], [-7.52, 9.77, 29.84], [4.2, 5.4, 29.81], [-7.4, 9.95, 27.16], [-6.11, 12.17, 27.46], [0.06, 1.2, 27.59], [2.27, 6.98, 37.74], [-3.67, 5.9, 37.49], [-1.42, 4.89, 37.51], [-2.22, 2.64, 35.09], [-1.31, 4.97, 35.08], [-0.42, 7.3, 34.98], [-1.28, 5.0, 32.59], [-0.39, 7.35, 32.49], [1.84, 6.39, 32.39], [1.01, 4.11, 29.95], [1.89, 6.39, 29.9], [-2.6, 2.1, 29.9], [2.35, 6.56, 27.31], [-2.05, 2.04, 27.68], [-2.16, 4.16, 26.73], [-4.44, 3.66, 37.74], [-5.01, 9.22, 37.49], [-2.76, 8.21, 37.51], [-3.56, 5.96, 35.09], [-2.66, 8.29, 35.08], [-1.76, 10.62, 34.98], [-2.62, 8.32, 32.59], [-1.73, 10.67, 32.49], [-4.87, 3.07, 32.39], [-0.4, 7.32, 29.99], [0.45, 9.67, 29.89], [-4.06, 5.39, 29.71], [0.29, 9.63, 27.54], [-4.53, 5.27, 27.38], [-3.26, 7.47, 26.89], [-5.79, 6.98, 37.74], [4.38, 5.9, 37.49], [-4.1, 11.52, 37.51], [-4.9, 9.28, 35.09], [-4.0, 11.6, 35.08], [-8.47, 7.3, 34.98], [-3.97, 11.63, 32.59], [-8.44, 7.35, 32.49], [-6.21, 6.39, 32.39], [-1.79, 10.71, 30.06], [-6.22, 6.48, 29.97], [-5.31, 8.77, 29.67], [-6.54, 6.5, 27.6], [-5.45, 8.64, 27.16], [-3.96, 10.83, 27.03]], "relaxed_positions_A": [[-5.91, 4.43, 7.07], [-2.58, 11.0, 7.1], [-2.57, 7.62, 7.37], [-0.84, 7.46, 7.06], [-8.89, 6.12, 7.8], [-5.41, 12.66, 7.87], [-5.41, 9.2, 7.86], [-3.25, 9.2, 8.03], [-5.87, 6.08, 9.79], [-8.05, 5.98, 9.86], [-2.67, 9.25, 9.91], [-0.8, 9.11, 9.92], [-3.48, 7.75, 10.69], [-5.37, 7.64, 10.77], [-5.39, 10.87, 10.79], [-3.21, 10.8, 10.86], [-0.5, 7.7, 12.63], [-2.68, 7.63, 12.67], [-2.67, 10.87, 12.71], [-6.16, 4.1, 12.79], [-3.48, 9.4, 13.55], [-5.36, 9.26, 13.63], [-5.36, 12.5, 13.67], [-8.55, 5.8, 13.71], [-0.5, 9.33, 15.49], [-2.68, 9.26, 15.52], [-8.04, 5.87, 15.57], [-6.16, 5.73, 15.64], [-3.48, 11.03, 16.41], [-5.36, 10.89, 16.48], [-5.36, 7.5, 16.53], [-3.18, 7.43, 16.57], [-5.87, 4.32, 18.34], [-2.68, 10.89, 18.38], [-2.67, 7.5, 18.42], [-0.8, 7.36, 18.5], [-8.85, 6.02, 19.27], [-5.36, 12.52, 19.34], [-5.36, 9.13, 19.39], [-3.18, 9.06, 19.42], [-5.92, 5.96, 21.16], [-8.11, 5.88, 21.28], [-2.7, 9.15, 21.26], [-0.81, 9.0, 21.34], [-3.53, 7.67, 22.05], [-5.41, 7.49, 22.19], [-5.4, 10.75, 22.35], [-3.22, 10.66, 22.33], [-0.47, 7.55, 23.87], [-2.61, 7.62, 23.93], [-2.76, 10.71, 24.23], [-6.23, 4.02, 24.18], [-3.48, 9.18, 25.15], [-5.38, 8.9, 25.08], [-5.73, 12.45, 25.27], [-8.72, 5.54, 25.31], [-5.91, 11.07, 7.07], [2.78, 4.37, 7.1], [-7.94, 7.62, 7.37], [-6.21, 7.46, 7.06], [1.85, 6.12, 7.8], [-0.04, 6.02, 7.87], [-0.04, 2.57, 7.86], [-8.62, 9.2, 8.03], [4.87, 6.08, 9.79], [2.69, 5.98, 9.86], [-8.04, 9.25, 9.91], [-6.17, 9.11, 9.92], [-8.85, 7.75, 10.69], [-0.0, 1.01, 10.77], [-0.02, 4.24, 10.79], [2.16, 4.17, 10.86], [-5.87, 7.7, 12.63], [-8.05, 7.63, 12.67], [2.7, 4.24, 12.71], [-6.16, 10.74, 12.79], [1.89, 2.76, 13.55], [0.01, 2.63, 13.63], [0.0, 5.87, 13.67], [2.19, 5.8, 13.71], [-5.87, 9.33, 15.49], [-8.05, 9.26, 15.52], [2.7, 5.87, 15.57], [4.57, 5.73, 15.64], [1.89, 4.39, 16.41], [0.01, 4.26, 16.48], [0.0, 0.86, 16.53], [-8.55, 7.43, 16.57], [-5.87, 10.96, 18.34], [2.69, 4.26, 18.38], [-8.04, 7.5, 18.42], [-6.16, 7.36, 18.5], [1.89, 6.02, 19.27], [0.01, 5.89, 19.34], [0.0, 2.49, 19.39], [-8.55, 9.06, 19.42], [-5.86, 12.57, 21.22], [2.7, 5.89, 21.26], [-8.05, 9.1, 21.31], [-6.17, 9.0, 21.38], [-8.84, 7.64, 22.22], [0.02, 0.88, 22.22], [0.02, 4.16, 22.32], [2.18, 4.04, 22.29], [-5.9, 7.39, 24.05], [-8.11, 7.39, 24.28], [2.66, 4.1, 24.15], [-6.19, 10.52, 24.37], [1.98, 2.64, 25.12], [0.13, 2.53, 25.05], [-0.1, 5.95, 25.34], [2.15, 5.71, 25.06], [-0.54, 4.43, 7.07], [-2.58, 4.37, 7.1], [2.8, 7.62, 7.37], [-0.84, 0.83, 7.06], [-3.52, 6.12, 7.8], [-5.41, 6.02, 7.87], [-0.04, 9.2, 7.86], [-3.25, 2.56, 8.03], [-0.5, 6.08, 9.79], [-2.68, 5.98, 9.86], [-2.67, 2.61, 9.91], [-0.8, 2.47, 9.92], [1.89, 7.75, 10.69], [-0.0, 7.64, 10.77], [-5.39, 4.24, 10.79], [-3.21, 4.17, 10.86], [-0.5, 1.07, 12.63], [2.69, 7.63, 12.67], [-2.67, 4.24, 12.71], [-0.8, 4.1, 12.79], [-3.48, 2.76, 13.55], [0.01, 9.26, 13.63], [-5.36, 5.87, 13.67], [-3.18, 5.8, 13.71], [-0.5, 2.69, 15.49], [-2.68, 2.63, 15.52], [-2.67, 5.87, 15.57], [-0.8, 5.73, 15.64], [-3.48, 4.39, 16.41], [-5.36, 4.26, 16.48], [0.0, 7.5, 16.53], [2.19, 7.43, 16.57], [-0.5, 4.32, 18.34], [-2.68, 4.26, 18.38], [2.7, 7.5, 18.42], [-0.8, 0.73, 18.5], [-3.48, 6.02, 19.27], [-5.36, 5.89, 19.34], [0.0, 9.13, 19.39], [-3.18, 2.43, 19.42], [-0.49, 5.93, 21.18], [-2.66, 5.92, 21.2], [-2.64, 2.49, 21.25], [-0.76, 2.39, 21.39], [1.93, 7.68, 22.14], [0.06, 7.5, 22.08], [-5.41, 4.18, 22.16], [-3.21, 4.08, 22.16], [-0.52, 0.97, 24.07], [2.65, 7.65, 24.2], [-2.68, 4.22, 23.94], [-0.82, 4.03, 24.34], [-3.57, 2.89, 24.98], [0.06, 9.14, 24.58], [-5.14, 5.59, 25.15], [-3.0, 5.79, 24.95], [-7.32, 10.15, 37.79], [-2.52, 2.44, 37.54], [-0.26, 1.43, 37.56], [4.3, 5.82, 35.14], [-0.16, 1.51, 35.13], [0.74, 3.84, 35.03], [-0.13, 1.54, 32.64], [0.77, 3.89, 32.54], [-7.74, 9.56, 32.44], [-8.59, 7.29, 30.15], [-7.66, 9.61, 29.92], [4.03, 5.24, 29.86], [-7.6, 9.79, 27.18], [-6.3, 12.08, 27.48], [-0.34, 1.17, 27.8], [2.08, 6.83, 37.79], [-3.86, 5.76, 37.54], [-1.6, 4.75, 37.56], [-2.41, 2.5, 35.14], [-1.5, 4.83, 35.13], [-0.6, 7.16, 35.03], [-1.47, 4.86, 32.64], [-0.57, 7.21, 32.54], [1.66, 6.25, 32.44], [0.83, 3.96, 30.03], [1.72, 6.22, 29.96], [-2.78, 1.96, 30.04], [2.12, 6.36, 27.38], [-2.58, 1.93, 27.75], [-2.12, 3.98, 26.68], [-4.63, 3.52, 37.79], [-5.2, 9.08, 37.54], [-2.95, 8.06, 37.56], [-3.75, 5.82, 35.14], [-2.84, 8.14, 35.13], [-1.95, 10.47, 35.03], [-2.81, 8.17, 32.64], [-1.92, 10.53, 32.54], [-5.05, 2.93, 32.44], [-0.54, 7.21, 30.06], [0.34, 9.57, 29.98], [-4.15, 5.27, 29.76], [0.4, 9.5, 27.6], [-4.58, 5.23, 27.42], [-3.31, 7.43, 26.9], [-5.97, 6.83, 37.79], [4.19, 5.76, 37.54], [-4.29, 11.38, 37.56], [-5.09, 9.13, 35.14], [-4.19, 11.46, 35.13], [-8.66, 7.16, 35.03], [-4.15, 11.49, 32.64], [-8.63, 7.21, 32.54], [-6.4, 6.25, 32.44], [-1.89, 10.58, 30.07], [-6.35, 6.34, 29.99], [-5.47, 8.62, 29.71], [-6.64, 6.38, 27.6], [-5.56, 8.58, 27.16], [-4.12, 10.83, 27.1]], "largest_force_eV_per_A": 0.054}, "notes_on_the_results": {"warnings": ["The Fermi level has reached r²SCAN's own conduction band, whose carriers hold it back, so the barriers are less sure. The edges are read just behind the relaxed atoms.", "A negative barrier's size isn't reliable, since the edges were corrected after the charge had settled, and the k-mesh misses the band's extremum. It means that there is little or no barrier, and that the other is about the gap."]}, "run_times": ["structure search with the learned potential PET-MAD and D3 (228 atoms): 460 s on 16 vCPUs (AMD EPYC).", "r²SCAN+rVV10 potentials and edges of a bulk crystal in our DFT code (8 atoms): 5 s on 16 vCPUs (AMD EPYC).", "HSE06 band edges of a bulk crystal in our DFT code (8 atoms): 9 s on 16 vCPUs (AMD EPYC).", "r²SCAN+rVV10 relaxation of a slab in our DFT code, 3 runs (60 to 228 atoms): 92 to 1,596 s each on 16 vCPUs (AMD EPYC).", "r²SCAN+rVV10 single point of a slab in our DFT code (228 atoms): 230 s on 60 vCPUs (AMD EPYC).", "r²SCAN+rVV10 single point of a slab in our DFT code, 2 runs (60 to 168 atoms): 74 to 296 s each on 16 vCPUs (AMD EPYC)."]}